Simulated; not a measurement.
{"series": "Wet etching of SiH₂(SiH₃)–SiH₃ by HF", "what_changes": "the number of explicit waters", "about": "These values are gathered from the members' own records, and the series may have further members that aren't given here. A pair of members is compared in the methods that have both. The methods disagree on it if two put it in opposite orders, each by more than any stated margin, and it's otherwise too close to tell if one is within that margin. Signs are counted likewise. A percentage is null where the mean size is within the margin. Agreement between methods doesn't show that they're right.", "quantities": [{"quantity": "the free-energy barrier at 25 °C, in kJ/mol, as the largest rise from the separate reactants, their complex or an intermediate", "methods_and_checks": ["Each cluster is a free molecule, whose name gives the bond that breaks after a dash, or as atoms 1 and 2 of its SMILES, and one step's rate isn't a film's etch rate. The functionals' values are def2-TZVPD single points by PySCF 2.15.1, in SMD water unless another continuum is named, on B3LYP-D4's structures, which a learned potential proposed, and with B3LYP-D4's vibrations. Any CCSD(T) is Psi4 1.11's DLPNO, with MP2's correction to the basis limit and ωB97M-V's solvation. The separate reactants are the cluster alone, and the etchant with its waters, each at 1 mol/L but for water, which is pure. Every method's barrier is along the path whose top is the lowest found by ωB97M-V, though it may start from a minimum beside that path, and every method's highest free energy is on that same path, which needn't be the lowest by the other methods. These calculations missed their check against measurements. ωB97M-V's barriers are 13 kJ/mol (17%) off on average for molecules in water, and order 49 of 53 clearly different pairs rightly, but its differences are about as far off as the measured ones are large. Against films' etch rates it's 27 kJ/mol (30%) off for Si, Ge and their compounds, and 44 (54%) too low for metals' oxides. It orders only 24 of 35 clear pairs of films rightly, and wrongly makes nitride faster than silica in dilute HF, and Ge slower than Si in H₂O₂."], "members": [{"member": "no further water molecules", "note": "Direct.", "ωB97M-V": 187.7, "PBE0-D3(BJ)": 188.5, "r²SCAN-D4": 174.6, "LC-ωPBE-D3(BJ)": 191.7, "CCSD(T)": 202.4, "ωB97M-V in C-PCM": 191.1}, {"member": "1 further water molecule", "note": "Associative. Its record lists a doubt.", "ωB97M-V": 149.2, "PBE0-D3(BJ)": 155.2, "r²SCAN-D4": 149.6, "LC-ωPBE-D3(BJ)": 162.5, "CCSD(T)": 165.9, "ωB97M-V in C-PCM": 176.1}, {"member": "2 further water molecules", "note": "Associative.", "ωB97M-V": 120.2, "PBE0-D3(BJ)": 120.3, "r²SCAN-D4": 115.5, "LC-ωPBE-D3(BJ)": 130.9, "CCSD(T)": 139.4, "ωB97M-V in C-PCM": 143.2}, {"member": "3 further water molecules", "note": "Direct.", "ωB97M-V": 103.8, "PBE0-D3(BJ)": 108.6, "r²SCAN-D4": 103.5, "LC-ωPBE-D3(BJ)": 116.0, "CCSD(T)": 117.9, "ωB97M-V in C-PCM": 113.1}, {"member": "4 further water molecules", "note": "Direct.", "ωB97M-V": 107.2, "PBE0-D3(BJ)": 112.5, "r²SCAN-D4": 106.0, "LC-ωPBE-D3(BJ)": 120.9, "CCSD(T)": 122.0, "ωB97M-V in C-PCM": 117.6}, {"member": "6 further water molecules", "note": "Associative.", "ωB97M-V": 104.3, "PBE0-D3(BJ)": 111.0, "r²SCAN-D4": 105.5, "LC-ωPBE-D3(BJ)": 118.3, "ωB97M-V in C-PCM": 113.6}], "agreement": {"margin": 4.0, "all methods": {"on_each_member's_sign": {"agree": 6, "disagree": 0}, "on_each_pair's_order": {"agree": 12, "disagree": 0, "too_close_to_tell": 3}}, "PBE0-D3(BJ) against ωB97M-V": {"on_each_member's_sign": {"agree": 6, "disagree": 0}, "on_each_pair's_order": {"agree": 12, "disagree": 0, "too_close_to_tell": 3}, "mean_difference": 3.95, "mean_absolute_difference_as_percent_of_the_mean_size": 3.1, "mean_absolute_difference_in_changes_between_members_as_percent_of_their_mean_size": 8.7}, "r²SCAN-D4 against ωB97M-V": {"on_each_member's_sign": {"agree": 6, "disagree": 0}, "on_each_pair's_order": {"agree": 12, "disagree": 0, "too_close_to_tell": 3}, "mean_difference": -2.95, "mean_absolute_difference_as_percent_of_the_mean_size": 2.7, "mean_absolute_difference_in_changes_between_members_as_percent_of_their_mean_size": 15.5}, "LC-ωPBE-D3(BJ) against ωB97M-V": {"on_each_member's_sign": {"agree": 6, "disagree": 0}, "on_each_pair's_order": {"agree": 12, "disagree": 0, "too_close_to_tell": 3}, "mean_difference": 11.3, "mean_absolute_difference_as_percent_of_the_mean_size": 8.8, "mean_absolute_difference_in_changes_between_members_as_percent_of_their_mean_size": 10.6}, "ωB97M-V in C-PCM against ωB97M-V": {"on_each_member's_sign": {"agree": 6, "disagree": 0}, "on_each_pair's_order": {"agree": 12, "disagree": 0, "too_close_to_tell": 3}, "mean_difference": 13.7, "mean_absolute_difference_as_percent_of_the_mean_size": 10.7, "mean_absolute_difference_in_changes_between_members_as_percent_of_their_mean_size": 28.2}, "CCSD(T) against ωB97M-V": {"on_each_member's_sign": {"agree": 5, "disagree": 0}, "on_each_pair's_order": {"agree": 9, "disagree": 0, "too_close_to_tell": 1}, "mean_difference": 15.9, "mean_absolute_difference_as_percent_of_the_mean_size": 11.9, "mean_absolute_difference_in_changes_between_members_as_percent_of_their_mean_size": 5.8}}}, {"quantity": "the path's highest free energy above the separate reactants at 25 °C, in kJ/mol", "methods_and_checks": ["Each cluster is a free molecule, whose name gives the bond that breaks after a dash, or as atoms 1 and 2 of its SMILES, and one step's rate isn't a film's etch rate. The functionals' values are def2-TZVPD single points by PySCF 2.15.1, in SMD water unless another continuum is named, on B3LYP-D4's structures, which a learned potential proposed, and with B3LYP-D4's vibrations. Any CCSD(T) is Psi4 1.11's DLPNO, with MP2's correction to the basis limit and ωB97M-V's solvation. The separate reactants are the cluster alone, and the etchant with its waters, each at 1 mol/L but for water, which is pure. Every method's barrier is along the path whose top is the lowest found by ωB97M-V, though it may start from a minimum beside that path, and every method's highest free energy is on that same path, which needn't be the lowest by the other methods. These calculations missed their check against measurements. ωB97M-V's barriers are 13 kJ/mol (17%) off on average for molecules in water, and order 49 of 53 clearly different pairs rightly, but its differences are about as far off as the measured ones are large. Against films' etch rates it's 27 kJ/mol (30%) off for Si, Ge and their compounds, and 44 (54%) too low for metals' oxides. It orders only 24 of 35 clear pairs of films rightly, and wrongly makes nitride faster than silica in dilute HF, and Ge slower than Si in H₂O₂."], "members": [{"member": "no further water molecules", "ωB97M-V": 187.7, "PBE0-D3(BJ)": 188.5, "r²SCAN-D4": 174.6, "LC-ωPBE-D3(BJ)": 191.7, "CCSD(T)": 202.4, "ωB97M-V in C-PCM": 191.1}, {"member": "1 further water molecule", "ωB97M-V": 149.2, "PBE0-D3(BJ)": 155.2, "r²SCAN-D4": 149.6, "LC-ωPBE-D3(BJ)": 162.5, "CCSD(T)": 165.9, "ωB97M-V in C-PCM": 176.1}, {"member": "2 further water molecules", "ωB97M-V": 120.2, "PBE0-D3(BJ)": 120.3, "r²SCAN-D4": 115.5, "LC-ωPBE-D3(BJ)": 130.9, "CCSD(T)": 139.4, "ωB97M-V in C-PCM": 143.2}, {"member": "3 further water molecules", "ωB97M-V": 103.8, "PBE0-D3(BJ)": 108.6, "r²SCAN-D4": 103.5, "LC-ωPBE-D3(BJ)": 116.0, "CCSD(T)": 117.9, "ωB97M-V in C-PCM": 113.1}, {"member": "4 further water molecules", "ωB97M-V": 107.2, "PBE0-D3(BJ)": 112.5, "r²SCAN-D4": 106.0, "LC-ωPBE-D3(BJ)": 120.9, "CCSD(T)": 122.0, "ωB97M-V in C-PCM": 117.6}, {"member": "6 further water molecules", "ωB97M-V": 104.3, "PBE0-D3(BJ)": 111.0, "r²SCAN-D4": 105.5, "LC-ωPBE-D3(BJ)": 118.3, "ωB97M-V in C-PCM": 113.6}], "agreement": {"margin": 4.0, "all methods": {"on_each_member's_sign": {"agree": 6, "disagree": 0}, "on_each_pair's_order": {"agree": 12, "disagree": 0, "too_close_to_tell": 3}}, "PBE0-D3(BJ) against ωB97M-V": {"on_each_member's_sign": {"agree": 6, "disagree": 0}, "on_each_pair's_order": {"agree": 12, "disagree": 0, "too_close_to_tell": 3}, "mean_difference": 3.95, "mean_absolute_difference_as_percent_of_the_mean_size": 3.1, "mean_absolute_difference_in_changes_between_members_as_percent_of_their_mean_size": 8.7}, "r²SCAN-D4 against ωB97M-V": {"on_each_member's_sign": {"agree": 6, "disagree": 0}, "on_each_pair's_order": {"agree": 12, "disagree": 0, "too_close_to_tell": 3}, "mean_difference": -2.95, "mean_absolute_difference_as_percent_of_the_mean_size": 2.7, "mean_absolute_difference_in_changes_between_members_as_percent_of_their_mean_size": 15.5}, "LC-ωPBE-D3(BJ) against ωB97M-V": {"on_each_member's_sign": {"agree": 6, "disagree": 0}, "on_each_pair's_order": {"agree": 12, "disagree": 0, "too_close_to_tell": 3}, "mean_difference": 11.3, "mean_absolute_difference_as_percent_of_the_mean_size": 8.8, "mean_absolute_difference_in_changes_between_members_as_percent_of_their_mean_size": 10.6}, "ωB97M-V in C-PCM against ωB97M-V": {"on_each_member's_sign": {"agree": 6, "disagree": 0}, "on_each_pair's_order": {"agree": 12, "disagree": 0, "too_close_to_tell": 3}, "mean_difference": 13.7, "mean_absolute_difference_as_percent_of_the_mean_size": 10.7, "mean_absolute_difference_in_changes_between_members_as_percent_of_their_mean_size": 28.2}, "CCSD(T) against ωB97M-V": {"on_each_member's_sign": {"agree": 5, "disagree": 0}, "on_each_pair's_order": {"agree": 9, "disagree": 0, "too_close_to_tell": 1}, "mean_difference": 15.9, "mean_absolute_difference_as_percent_of_the_mean_size": 11.9, "mean_absolute_difference_in_changes_between_members_as_percent_of_their_mean_size": 5.8}}}]}